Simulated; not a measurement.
{"material": "One layer of HfSe₂ on one polar layer of α-In₂Se₃-type In₂Te₃, in both of its polarities", "series": ["One layer of a semiconductor on one of α-In₂Se₃-type In₂Te₃: the semiconductor, and with it the polar layer's strain changes", "One layer of HfSe₂ on one polar layer: the polar layer, and with it that layer's strain changes"], "method": "Plane-wave PAW DFT in VASP, with static nuclei and a dipole correction, for a free-standing stack. It's relaxed in r²SCAN+rVV10 at 380 eV and 6×6 k-points, and again in each of rev-vdW-DF2 and optB86b-vdW, on that method's own lattice. The cell has 2×2 of the semiconductor, on its own lattice, over √3×√3 of the polar layer, which is strained to fit it. Their lattices are 30° apart. HSE06-D3(BJ) gives single points on the r²SCAN+rVV10 structures, at 350 eV and 3×3 k-points. Levels are generalised Kohn–Sham ones, on the mesh and the lines of symmetry, or for HSE06 on its mesh and at the main method's edges and valleys. Spin–orbit coupling is left out unless it's named, and starts with spin were tried in r²SCAN+rVV10. Each layer's type of structure is assumed, and it may never have been made in that form. In each polarity, every registry in which the layers share a threefold axis was roughly relaxed in rev-vdW-DF2, with the semiconductor as it is and turned by 60°, and all methods take the lowest. No lower symmetry was tried. Where the gap is small in r²SCAN+rVV10, rev-vdW-DF2 and optB86b-vdW, the levels, the step and any moved electrons are from a single point with a smearing of 0.01 eV, in place of 0.05. Where a gap is closed, or so small that the smearing lets charge cross it, those k-points are too few. So unless a doubt says otherwise, the levels there, and any step and moved electrons, are from single points with 18×18 k-points and a smearing of 0.01 eV. Without spin–orbit coupling, so are the other polarity's step and levels, and the energy between the polarities, which then sets the binding energy of the one with the smaller gap. The structures keep the usual settings. The FFT grids are set by hand, so that compared runs share them, and VASP warns wherever one is under its accurate size.", "definitions": "The binding energy is against the layers alone on the same lattice, per area of one interface, and a spacing is between the facing planes of atoms. The potential's step is the electrostatic potential in the vacuum above less that below, and so is positive where the dipole points up. An electron's vacuum level is that much higher below than above. The polarisation is the dipole per area, which is ε₀ times the step. The moved electrons are those that cross the middle of a gap as the layers are put together. A layer's edge is its highest filled or lowest empty state that lies mostly on its atoms, and is null if under 70% of that state does, if it may be a nearly free state, if the filled and empty bands cross, or if none was among the calculated bands.", "known_errors": ["These junctions weren't checked against measurements. The polar layer's strain moves its band edges, and a real junction would have a moiré in its place.", "These methods' gaps, HSE06's included, are usually under a free layer's quasiparticle gap, so they can close the gap, and move charge across it, where a real junction wouldn't."], "doubts": ["Some of these results are doubtful; see the notes after them."], "layers_from_the_bottom": [{"layer": "α-In₂Se₃-type In₂Te₃", "structure": "of α-In₂Se₃'s type", "r²SCAN+rVV10": {"own_lattice_constant_A": 4.324, "strain_percent": 0.09, "size_of_its_own_step_V": 1.004}}, {"layer": "HfSe₂", "structure": "octahedral (T)", "r²SCAN+rVV10": {"own_lattice_constant_A": 3.748, "strain_percent": 0.0, "size_of_its_own_step_V": 0.0}}], "polarities": {"its dipole towards the semiconductor, which lies on its fourfold side": {"spacing_A": {"r²SCAN+rVV10": 3.54}, "potential's_step_V": {"r²SCAN+rVV10": 0.82, "HSE06-D3(BJ)": 0.975}, "electrons_moved_up_to_the_semiconductor_1e12_per_cm2": {"r²SCAN+rVV10": [4.26]}, "gap_eV": {"r²SCAN+rVV10": -0.005, "HSE06": 0.174}, "valence_and_conduction_edges_against_the_vacuum_above_eV": {"r²SCAN+rVV10": [-4.981, -4.986], "HSE06": [-5.001, -4.827]}, "their_places_in_the_common_cell's_folded_zone": {"r²SCAN+rVV10": ["0.43 of the way from Γ to K, with 100% and 0% on the layers from the bottom", "Γ, with 0% and 100% on the layers from the bottom"], "HSE06": ["0.43 of the way from Γ to K, with 100% and 0% on the layers from the bottom", "Γ, with 0% and 100% on the layers from the bottom"]}, "alignment": {"r²SCAN+rVV10": "broken, or nearly so, with the valence edge on the polar layer and the conduction edge on the semiconductor", "HSE06": "staggered, with the valence edge on the polar layer and the conduction edge on the semiconductor"}, "semiconductor's_valence_and_conduction_edges_over_the_polar_layer's_eV": {"r²SCAN+rVV10": [-0.93, -1.003], "HSE06": [-1.101, -1.107]}, "semiconductor's_edges_against_the_vacuum_below_the_polar_layer_eV": {"r²SCAN+rVV10": [-6.731, -5.806], "HSE06": [-7.077, -5.801]}}, "its dipole away from the semiconductor, which lies on its sixfold side": {"spacing_A": {"r²SCAN+rVV10": 3.54}, "potential's_step_V": {"r²SCAN+rVV10": -1.054, "HSE06-D3(BJ)": -1.049}, "electrons_moved_up_to_the_semiconductor_1e12_per_cm2": {"r²SCAN+rVV10": [1.41]}, "gap_eV": {"r²SCAN+rVV10": 0.876, "HSE06": 1.183}, "valence_and_conduction_edges_against_the_vacuum_above_eV": {"r²SCAN+rVV10": [-5.868, -4.992], "HSE06": [-6.017, -4.834]}, "their_places_in_the_common_cell's_folded_zone": {"r²SCAN+rVV10": ["0.43 of the way from Γ to K, with 100% and 0% on the layers from the bottom", "Γ, with 1% and 99% on the layers from the bottom"], "HSE06": ["0.43 of the way from Γ to K, with 100% and 0% on the layers from the bottom", "Γ, with 1% and 99% on the layers from the bottom"]}, "alignment": {"r²SCAN+rVV10": "staggered, with the valence edge on the polar layer and the conduction edge on the semiconductor", "HSE06": "staggered, with the valence edge on the polar layer and the conduction edge on the semiconductor"}, "semiconductor's_valence_and_conduction_edges_over_the_polar_layer's_eV": {"r²SCAN+rVV10": [-0.042, -0.125], "HSE06": [-0.086, -0.154]}, "semiconductor's_edges_against_the_vacuum_below_the_polar_layer_eV": {"r²SCAN+rVV10": [-4.857, -3.938], "HSE06": [-5.054, -3.784]}}}, "changes_as_the_dipole_turns_towards_the_semiconductor": {"energy_meV_per_A2": {"r²SCAN+rVV10": 0.61}, "methods_agree_on_the_lower_polarity": "yes", "potential's_step_V": {"r²SCAN+rVV10": 1.875, "HSE06-D3(BJ)": 2.024}, "mean_electrostatic_potential_at_the_semiconductor's_atoms_over_the_polar_layer's_V": {"r²SCAN+rVV10": 0.878, "HSE06": 0.998}, "semiconductor's_valence_edge_over_the_polar_layer's_eV": {"r²SCAN+rVV10": -0.888, "HSE06": -1.015, "methods_agree_on_the_sign": "yes"}, "semiconductor's_conduction_edge_over_the_polar_layer's_eV": {"r²SCAN+rVV10": -0.878, "HSE06": -0.954, "methods_agree_on_the_sign": "yes"}}, "r²SCAN+rVV10_structure_with_the_dipole_towards_the_semiconductor": {"cell_A": [[6.4924, -3.7484, 0.0], [6.4924, 3.7484, 0.0], [0.0, 0.0, 28.0]], "fractional_positions": {"Te": "0.0000 0.0000 0.2483; 0.3334 0.9992 0.3652; 0.0000 0.0000 0.5118; 0.3333 0.3333 0.2490; 0.6674 0.3334 0.3652; 0.3333 0.3333 0.5091; 0.6667 0.6667 0.2483; 0.9992 0.6674 0.3652; 0.6667 0.6667 0.5120", "In": "0.6678 0.9989 0.3009; 0.3335 0.9967 0.4625; 0.9989 0.3334 0.3009; 0.6698 0.3335 0.4625; 0.3334 0.6678 0.3009; 0.9967 0.6698 0.4625", "Se": "0.8331 0.8331 0.6385; 0.1662 0.1662 0.7501; 0.8331 0.3338 0.6385; 0.1662 0.6675 0.7501; 0.3338 0.8331 0.6385; 0.6675 0.1662 0.7501; 0.3333 0.3333 0.6397; 0.6667 0.6667 0.7504", "Hf": "0.0000 0.0000 0.6943; 0.9996 0.5002 0.6946; 0.5002 0.9996 0.6946; 0.5002 0.5002 0.6946"}}, "notes_on_the_results": {"doubts": ["In r²SCAN+rVV10, rev-vdW-DF2 and optB86b-vdW the gap with the dipole towards the semiconductor is under 0.15 eV, or closed (bands that overlap can show as a negative gap, or as a small positive one). So small a gap is rough, since the k-mesh and the smearing can move it by a few hundredths of an eV or more.", "No result for rev-vdW-DF2, spin–orbit coupling: A gap is closed or nearly so, which needs a fine k-mesh. In this cell, spinors on that mesh would take too long."]}, "run_times": ["r²SCAN+rVV10 relaxation in VASP, 5 runs (3 to 5 atoms): 117 to 259 s each on 8 vCPUs (AMD EPYC).", "rev-vdW-DF2 relaxation in VASP, 3 runs (3 to 5 atoms): 104 to 204 s each on 8 vCPUs (AMD EPYC).", "rev-vdW-DF2 relaxation in VASP, 9 runs (27 atoms): 695 to 3,047 s each on 32 vCPUs (AMD EPYC, Intel Xeon).", "r²SCAN+rVV10 relaxation in VASP, 3 runs (27 atoms): 1,111 to 2,525 s each on 32 vCPUs (AMD EPYC, Intel Xeon).", "r²SCAN+rVV10 single point and bands in VASP, 5 runs (27 atoms): 1,200 to 5,460 s each on 32 vCPUs (AMD EPYC, Intel Xeon).", "r²SCAN+rVV10 single points in VASP (12 atoms): 439 s on 16 vCPUs (AMD EPYC).", "rev-vdW-DF2 single point and bands in VASP, 5 runs (27 atoms): 866 to 1,224 s each on 32 vCPUs (AMD EPYC).", "rev-vdW-DF2 single point and bands with spin–orbit coupling in VASP, 3 runs (27 atoms): 2,935 to 7,327 s each on 32 vCPUs (AMD EPYC, Intel Xeon).", "rev-vdW-DF2 single points in VASP (12 atoms): 424 s on 8 vCPUs (AMD EPYC).", "optB86b-vdW relaxation in VASP, 3 runs (3 to 5 atoms): 70 to 157 s each on 8 vCPUs (AMD EPYC).", "optB86b-vdW relaxation in VASP, 3 runs (27 atoms): 858 to 4,332 s each on 32 vCPUs (AMD EPYC, Intel Xeon).", "optB86b-vdW single point and bands in VASP, 5 runs (27 atoms): 841 to 3,379 s each on 32 vCPUs (AMD EPYC, Intel Xeon).", "optB86b-vdW single points in VASP (12 atoms): 276 s on 8 vCPUs (AMD EPYC).", "r²SCAN+rVV10 single points with spin in VASP, 2 runs (27 atoms): 1,571 to 5,663 s each on 32 vCPUs (AMD EPYC).", "r²SCAN+rVV10 single points of the layers, together and alone, in VASP, 2 runs (27 atoms): 598 to 11,418 s each on 32 vCPUs (AMD EPYC, Intel Xeon).", "HSE06-D3(BJ) single point in VASP, 2 runs (27 atoms): 2,369 to 4,914 s each on 32 vCPUs (AMD EPYC)."]}